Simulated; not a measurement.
{"material": "R-3m YOF(0001) on Cm ScAl₃N₄(010) [wurtzite (11-20)]", "family": "junctions of semiconductors and insulators", "design": {"substrate": "ScAl3N4", "film": "YOF", "fit": 1}, "method": "One abrupt interface between two stoichiometric slabs in vacuum, at 0 K, with the film strained to the substrate. Indices are on the axes of each space group's standard setting. Each crystal was relaxed beforehand in r²SCAN+rVV10 in VASP. The learned potential PET-MAD ranked its faces and endings, and with D3 chose the arrangement, and but for magnetic metals and some other magnets set the film's thinning and inner displacements and each slab's far face, which DFT holds as they are. r²SCAN+rVV10 in our DFT code (PAW, 480 eV, dipole correction) relaxed up to 6 Å on each side of the interface, and the same atoms of each slab alone, for up to three pairs of endings. The values are those of the pair with the highest work of separation less the cost of its two cuts, which is the potential's less what the bare slabs gain in DFT. Band edges are those of the unstrained bulk crystals in HSE06, plus any spin–orbit shift from r²SCAN in VASP, lined up by the atoms' potentials in each slab's middle, and followed to the interface along any field there.", "check_against_measurements": {"summary": "The valence offsets were compared with published measurements on 103 pairs, whatever face was measured, and the conduction offsets on 40, many of them derived from measured gaps. They were 0.91 and 0.93 eV off (root mean square). Half of the valence offsets were within 0.38 eV, but 19 missed by over 1 eV, and the worst by 3.9 eV. Sorted afterwards, those with a face that is said to be made neutral by a partly filled plane, or with a warning of a field, did no better than predicting no change, and those with a gap of over 6 eV were about 1.2 eV off. The work and the dipole are unchecked. About a fifth of the library was added after this comparison: most of its magnets, ordered alloys and semimetals, every crystal of over 24 atoms, and those with Pr, Nd or a noble gas.", "properties": {"valence offset": {"bar": "missed, with a mean error in a change of 0.92 eV, against a bar of 0.35 and 1.76 for predicting no change", "least_change_taken_as_resolved": "0.95 eV"}, "conduction offset": {"bar": "missed, with a mean error in a change of 0.70 eV, against a bar of 0.35 and 1.42 for predicting no change", "least_change_taken_as_resolved": "0.95 eV"}}}, "known_limit": "Our DFT code often warns that a k-mesh, which is shifted off Γ, lacks the crystal's symmetry. For 107 bulk crystals with that warning, the HSE06 gaps were within 0.1 eV of VASP's. Its effect on the slabs is untested.", "warnings": ["ScAl₃N₄ is a small ordered cell, which stands for a crystal whose mixed atoms are usually disordered. Its gap and band edges may differ from a random one's by a few tenths of an eV.", "Nothing tests how far the two crystals would react in time, or whether this interface could be grown. Other faces, endings or oxygen contents can give very different values."], "caution": "Some of these results are doubtful; see the notes after them.", "substrate": {"formula": "ScAl3N4", "space_group": "Cm", "lattice_lengths_A": [11.554, 3.202, 5.592], "face": "(010)", "cells_in_the_ending": 1, "outer_planes_before_relaxing": "ScAl₃N₄, ScAl₃N₄ at 1.6 Å", "on_the_relaxed_bare_face": "each element's outermost atom lies at a depth of 0.0 Å for Sc, 0.1 Å for N and 0.4 Å for Al", "hse06_gap_eV": 5.04, "r2scan_rvv10_gap_without_spin_orbit_coupling_eV": 4.23, "spin_orbit_coupling_included": false, "bare_ionisation_energy_eV": 6.02, "bare_electron_affinity_eV": 0.98}, "film": {"formula": "YOF", "space_group": "R-3m", "lattice_lengths_A": [3.786, 3.786, 18.832], "face": "(0001)", "cells_in_the_ending": 1, "outer_planes_before_relaxing": "F, Y at 1.0 Å, O at 1.6 Å", "on_the_relaxed_bare_face": "each element's outermost atom lies at a depth of 0.0 Å for F, 1.1 Å for Y and 1.6 Å for O", "note": "The lattice lengths are the unstrained crystal's, and the bare levels the strained film's.", "hse06_gap_eV": 6.66, "r2scan_rvv10_gap_without_spin_orbit_coupling_eV": 5.47, "spin_orbit_coupling_included": true, "bare_ionisation_energy_eV": 7.52, "bare_electron_affinity_eV": 0.86}, "fit": "9 cells of YOF(0001) on 2 of ScAl₃N₄(010), with [11-20] along [001], in 113.1 Å² and 354 atoms; the film is strained by +2.8% and −1.5% in the plane and −0.4% along its normal", "values": {"valence_offset_eV": -2.38, "conduction_offset_eV": -0.76, "work_of_separation_J_per_m2": 0.9, "shortest_distance_across_A": 1.77, "interface_dipole_eV": -0.88, "alignment": "staggered (type II), with the lower conduction edge in YOF and the higher valence edge in ScAl₃N₄"}, "standard_errors": {}, "definitions": {"valence_offset_eV": "The film's valence edge less the substrate's.", "conduction_offset_eV": "The film's conduction edge less the substrate's.", "work_of_separation_J_per_m2": "The energy to part the interface into two relaxed slabs, with the film still strained.", "shortest_distance_across_A": "The shortest distance between an atom of the substrate and one of the film.", "interface_dipole_eV": "How far joining raises the film's levels against the substrate's, from where a common vacuum level puts them."}, "search": ["the learned potential PET-MAD, with D3's dispersion, relaxed 32 placings, and has a work of separation of 1.11 J/m² for this one", "ScAl₃N₄ ends, before relaxing and in one cell of its face, in ScAl₃N₄, ScAl₃N₄ at 1.6 Å", "YOF ends, before relaxing and in one cell of its face, in F, Y at 1.0 Å, O at 1.6 Å", "ScAl₃N₄'s indices are on its ordered cell's axes, and its (010) is the (11-20) face of its parent wurtzite"], "other_endings": [], "bonding": "shortest distance across 1.77 Å (F–Al, the film's atom first); contacts within 1.17 times their covalent radii and 0.7 Å of both atoms' shortest: F–Al 4.4 per nm² at 1.77–1.95 Å, F–Sc 1.8 per nm² at 2.20–2.36 Å, Y–N 2.7 per nm² at 2.40–2.94 Å", "structure": {"cell_A": [[-11.184, 0.0, 0.0], [-5.592, -10.111, 0.0], [0.0, 0.0, 50.4]], "symbols": "Sc Al Al Al N N N N Sc Al Al Al N N N N Sc Al Al Al N N N N Sc Al Al Al N N N N Sc Al Al Al N N N N Sc Al Al Al N N N N Sc Al Al Al N N N N Sc Al Al Al N N N N Sc Al Al Al N N N N Sc Al Al Al N N N N Sc Al Al Al N N N N Sc Al Al Al N N N N Sc Al Al Al N N N N Sc Al Al Al N N N N Sc Al Al Al N N N N Sc Al Al Al N N N N Sc Al Al Al N N N N Sc Al Al Al N N N N Sc Al Al Al N N N N Sc Al Al Al N N N N Sc Al Al Al N N N N Sc Al Al Al N N N N Sc Al Al Al N N N N Sc Al Al Al N N N N F Y O O Y F F Y O O Y F F Y O O Y F F Y O O Y F F Y O O Y F F Y O O Y F F Y O O Y F F Y O O Y F F Y O O Y F F Y O O Y F F Y O O Y F F Y O O Y F F Y O O Y F F Y O O Y F F Y O O Y F F Y O O Y F F Y O O Y F F Y O O Y F F Y O O Y F F Y O O Y F F Y O O Y F F Y O O Y F F Y O O Y F F Y O O Y F F Y O O Y F F Y O O Y F F Y O O Y F", "substrate_atoms": 192, "positions_from_the_learned_potential_A": [[-8.47, -5.12, 6.66], [-6.7, -7.4, 7.24], [-8.17, -9.98, 7.11], [-6.78, -2.45, 7.15], [-6.54, -5.64, 6.94], [-8.33, -8.18, 7.03], [-6.63, -0.71, 6.74], [-8.41, -3.18, 7.02], [-11.16, -0.05, 8.34], [-9.32, -2.51, 8.48], [-11.2, -5.01, 8.43], [-9.35, -7.56, 8.48], [-9.18, -0.6, 8.47], [-11.18, -3.05, 8.49], [-9.46, -5.7, 8.36], [-11.18, -8.08, 8.53], [-8.41, -5.07, 10.01], [-6.5, -7.5, 10.12], [-8.34, -10.08, 10.08], [-6.55, -2.51, 10.11], [-6.41, -5.59, 10.08], [-8.36, -8.1, 10.09], [-6.6, -0.63, 10.01], [-8.4, -2.99, 10.1], [-11.18, -0.0, 11.67], [-9.28, -2.43, 11.67], [-11.15, -5.0, 11.67], [-9.32, -7.57, 11.67], [-9.19, -0.53, 11.67], [-11.14, -3.04, 11.67], [-9.43, -5.7, 11.67], [-11.18, -8.03, 11.67], [-8.39, -5.06, 13.27], [-6.48, -7.49, 13.27], [-8.35, -10.06, 13.27], [-6.53, -2.51, 13.27], [-6.39, -5.58, 13.27], [-8.35, -8.1, 13.27], [-6.63, -0.64, 13.27], [-8.39, -2.98, 13.27], [-11.18, -0.0, 14.87], [-9.28, -2.43, 14.87], [-11.15, -5.0, 14.87], [-9.32, -7.57, 14.87], [-9.19, -0.53, 14.87], [-11.14, -3.04, 14.87], [-9.43, -5.7, 14.87], [-11.18, -8.03, 14.87], [-8.39, -5.06, 16.47], [-6.48, -7.49, 16.47], [-8.35, -10.06, 16.47], [-6.53, -2.51, 16.47], [-6.39, -5.58, 16.47], [-8.35, -8.1, 16.47], [-6.63, -0.64, 16.47], [-8.39, -2.98, 16.47], [-11.18, -0.0, 18.07], [-9.28, -2.43, 18.07], [-11.15, -5.0, 18.07], [-9.32, -7.57, 18.07], [-9.19, -0.53, 18.07], [-11.14, -3.04, 18.07], [-9.43, -5.7, 18.07], [-11.18, -8.03, 18.07], [-8.41, -5.09, 19.75], [-6.5, -7.5, 19.65], [-8.35, -10.07, 19.68], [-6.53, -2.52, 19.66], [-6.41, -5.6, 19.65], [-8.37, -8.09, 19.67], [-6.61, -0.64, 19.68], [-8.37, -3.02, 19.61], [-11.18, -0.01, 21.33], [-9.27, -2.5, 21.19], [-11.17, -5.03, 21.29], [-9.37, -7.56, 21.26], [-9.21, -0.58, 21.18], [-11.15, -3.08, 21.2], [-9.42, -5.7, 21.43], [-11.22, -8.03, 21.21], [-8.42, -5.21, 23.19], [-6.5, -7.57, 22.89], [-8.41, -10.03, 22.88], [-6.53, -2.63, 22.83], [-6.4, -5.64, 22.85], [-8.44, -8.07, 22.9], [-6.69, -0.77, 22.85], [-8.36, -3.17, 22.72], [-11.23, -0.25, 24.52], [-9.4, -2.46, 24.11], [-11.21, -4.92, 24.36], [-9.78, -7.65, 24.23], [-9.33, -0.65, 24.2], [-11.14, -3.09, 24.26], [-9.72, -5.92, 24.84], [-11.42, -8.38, 24.19], [-2.88, -5.12, 6.66], [-12.29, -7.4, 7.24], [-13.76, -9.98, 7.11], [-12.37, -2.45, 7.15], [-12.13, -5.64, 6.94], [-13.92, -8.18, 7.03], [-1.04, -0.71, 6.74], [-2.81, -3.18, 7.02], [-5.57, -0.05, 8.34], [-3.72, -2.51, 8.48], [-5.61, -5.01, 8.43], [-14.95, -7.56, 8.48], [-3.59, -0.6, 8.47], [-5.59, -3.05, 8.49], [-3.86, -5.7, 8.36], [-5.59, -8.08, 8.53], [-2.82, -5.07, 10.01], [-12.09, -7.5, 10.12], [-13.94, -10.08, 10.08], [-12.14, -2.51, 10.11], [-12.0, -5.59, 10.08], [-13.96, -8.1, 10.09], [-1.01, -0.63, 10.01], [-2.81, -2.99, 10.1], [-5.59, -0.0, 11.67], [-3.69, -2.43, 11.67], [-5.56, -5.0, 11.67], [-14.91, -7.57, 11.67], [-3.59, -0.53, 11.67], [-5.55, -3.04, 11.67], [-3.83, -5.7, 11.67], [-5.59, -8.03, 11.67], [-13.98, -5.06, 13.27], [-12.07, -7.49, 13.27], [-13.94, -10.06, 13.27], [-12.12, -2.51, 13.27], [-11.98, -5.58, 13.27], [-13.94, -8.1, 13.27], [-1.04, -0.64, 13.27], [-2.79, -2.98, 13.27], [-5.59, -0.0, 14.87], [-3.69, -2.43, 14.87], [-5.56, -5.0, 14.87], [-14.91, -7.57, 14.87], [-3.59, -0.53, 14.87], [-5.55, -3.04, 14.87], [-3.83, -5.7, 14.87], [-5.59, -8.03, 14.87], [-13.98, -5.06, 16.47], [-12.07, -7.49, 16.47], [-13.94, -10.06, 16.47], [-12.12, -2.51, 16.47], [-11.98, -5.58, 16.47], [-13.94, -8.1, 16.47], [-1.04, -0.64, 16.47], [-2.79, -2.98, 16.47], [-5.59, -0.0, 18.07], [-3.69, -2.43, 18.07], [-5.56, -5.0, 18.07], [-14.91, -7.57, 18.07], [-3.59, -0.53, 18.07], [-5.55, -3.04, 18.07], [-3.83, -5.7, 18.07], [-5.59, -8.03, 18.07], [-2.8, -5.07, 19.72], [-12.09, -7.49, 19.64], [-13.94, -10.07, 19.65], [-12.12, -2.51, 19.65], [-11.99, -5.59, 19.66], [-13.96, -8.1, 19.66], [-1.03, -0.63, 19.69], [-2.79, -2.99, 19.63], [-5.61, -0.0, 21.32], [-3.7, -2.46, 21.21], [-5.58, -5.05, 21.26], [-14.97, -7.57, 21.25], [-3.62, -0.54, 21.24], [-5.55, -3.1, 21.21], [-3.83, -5.7, 21.36], [-5.64, -8.05, 21.22], [-2.88, -5.12, 23.07], [-12.21, -7.56, 22.79], [-13.99, -10.11, 22.8], [-12.15, -2.55, 22.78], [-12.08, -5.64, 22.87], [-14.03, -8.13, 22.81], [-1.13, -0.69, 22.87], [-2.78, -3.05, 22.77], [-5.74, -0.24, 24.52], [-3.71, -2.3, 24.18], [-5.47, -4.96, 24.35], [-15.08, -7.67, 24.35], [-3.74, -0.46, 24.39], [-5.38, -3.09, 24.34], [-3.88, -5.83, 24.83], [-5.55, -8.37, 24.24], [-12.33, -9.18, 43.74], [-14.19, -8.11, 42.69], [-12.33, -6.96, 42.12], [-14.19, -8.13, 40.44], [-4.87, -6.98, 39.89], [-12.33, -9.26, 38.83], [-8.6, -0.28, 37.48], [-12.33, -9.27, 36.44], [-14.19, -8.13, 35.89], [-12.33, -9.28, 34.17], [-14.2, -8.13, 33.62], [-12.33, -7.01, 32.58], [-14.2, -8.21, 31.18], [-4.85, -7.03, 30.22], [-12.28, -9.27, 29.62], [-8.59, -0.21, 27.96], [-12.3, -9.24, 27.45], [-14.3, -8.25, 25.99], [-16.05, -9.18, 43.74], [-6.74, -8.11, 42.69], [-4.87, -6.96, 42.12], [-6.74, -8.13, 40.44], [-8.6, -6.98, 39.89], [-16.06, -9.26, 38.83], [-1.15, -0.28, 37.48], [-16.06, -9.27, 36.44], [-6.74, -8.13, 35.89], [-16.06, -9.28, 34.17], [-6.74, -8.13, 33.62], [-4.87, -7.01, 32.58], [-6.74, -8.18, 31.21], [-8.63, -7.04, 30.25], [-16.13, -9.29, 29.6], [-1.31, -0.49, 27.86], [-16.1, -9.26, 27.44], [-6.81, -8.24, 26.63], [-8.6, -9.18, 43.74], [-10.46, -8.11, 42.69], [-8.6, -6.96, 42.12], [-10.47, -8.13, 40.44], [-12.33, -6.98, 39.89], [-8.6, -9.26, 38.83], [-4.87, -0.28, 37.48], [-8.6, -9.27, 36.44], [-10.47, -8.13, 35.89], [-8.6, -9.28, 34.17], [-10.47, -8.13, 33.62], [-8.6, -7.01, 32.58], [-10.46, -8.17, 31.21], [-12.33, -7.02, 30.18], [-8.61, -9.28, 29.65], [-4.82, -0.43, 27.89], [-8.61, -9.27, 27.46], [-10.35, -8.25, 26.54], [-4.87, -2.44, 43.74], [-6.73, -1.37, 42.69], [-4.87, -0.22, 42.12], [-6.74, -1.39, 40.44], [-8.6, -0.24, 39.89], [-4.87, -2.52, 38.83], [-6.74, -3.65, 37.48], [-4.87, -2.53, 36.44], [-6.74, -1.39, 35.89], [-4.88, -2.54, 34.17], [-6.74, -1.39, 33.62], [-4.87, -0.27, 32.58], [-6.73, -1.42, 31.18], [-8.61, -0.29, 30.22], [-4.88, -2.58, 29.58], [-6.74, -3.73, 27.82], [-4.91, -2.58, 27.32], [-6.71, -1.14, 26.25], [-8.6, -2.44, 43.74], [-10.46, -1.37, 42.69], [-8.6, -0.22, 42.12], [-10.47, -1.39, 40.44], [-1.15, -0.24, 39.89], [-8.6, -2.52, 38.83], [-10.47, -3.65, 37.48], [-8.6, -2.53, 36.44], [-10.47, -1.39, 35.89], [-8.6, -2.54, 34.17], [-10.47, -1.39, 33.62], [-8.6, -0.27, 32.58], [-10.49, -1.43, 31.16], [-1.18, -0.39, 30.17], [-8.6, -2.52, 29.62], [-10.37, -3.77, 27.78], [-8.58, -2.39, 27.41], [-10.57, -1.3, 26.51], [-12.33, -2.44, 43.74], [-3.01, -1.37, 42.69], [-1.14, -0.22, 42.12], [-3.01, -1.39, 40.44], [-4.87, -0.24, 39.89], [-12.33, -2.52, 38.83], [-3.01, -3.65, 37.48], [-12.33, -2.53, 36.44], [-3.01, -1.39, 35.89], [-12.33, -2.54, 34.17], [-3.01, -1.39, 33.62], [-1.15, -0.27, 32.58], [-3.0, -1.47, 31.16], [-4.86, -0.36, 30.19], [-12.31, -2.65, 29.53], [-3.09, -3.84, 27.83], [-12.27, -2.69, 27.28], [-2.85, -2.57, 25.74], [-14.19, -5.81, 43.74], [-4.87, -4.74, 42.69], [-3.01, -3.59, 42.12], [-4.87, -4.76, 40.44], [-6.74, -3.61, 39.89], [-14.19, -5.89, 38.83], [-4.87, -7.02, 37.48], [-14.19, -5.9, 36.44], [-4.87, -4.76, 35.89], [-14.2, -5.91, 34.17], [-4.88, -4.76, 33.62], [-3.01, -3.64, 32.58], [-4.87, -4.8, 31.2], [-6.73, -3.69, 30.18], [-14.18, -5.95, 29.64], [-4.81, -7.03, 27.89], [-14.2, -5.96, 27.15], [-6.81, -5.34, 25.45], [-6.73, -5.81, 43.74], [-8.6, -4.74, 42.69], [-6.73, -3.59, 42.12], [-8.6, -4.76, 40.44], [-10.47, -3.61, 39.89], [-6.74, -5.89, 38.83], [-8.6, -7.02, 37.48], [-6.74, -5.9, 36.44], [-8.6, -4.76, 35.89], [-6.74, -5.91, 34.17], [-8.6, -4.76, 33.62], [-6.74, -3.64, 32.58], [-8.61, -4.8, 31.19], [-10.46, -3.73, 30.15], [-6.72, -5.91, 29.69], [-8.61, -7.0, 27.98], [-6.74, -6.05, 27.49], [-8.52, -3.26, 25.43], [-10.46, -5.81, 43.74], [-12.33, -4.74, 42.69], [-10.46, -3.59, 42.12], [-12.33, -4.76, 40.44], [-3.01, -3.61, 39.89], [-10.47, -5.89, 38.83], [-12.33, -7.02, 37.48], [-10.47, -5.9, 36.44], [-12.33, -4.76, 35.89], [-10.47, -5.91, 34.17], [-12.33, -4.76, 33.62], [-10.47, -3.64, 32.58], [-12.32, -4.8, 31.2], [-3.01, -3.77, 30.13], [-10.49, -5.92, 29.61], [-12.37, -7.05, 27.83], [-10.44, -6.0, 27.26], [-12.24, -5.04, 25.94]], "relaxed_positions_A": [[-8.47, -5.12, 6.66], [-6.7, -7.4, 7.24], [-8.17, -9.98, 7.11], [-6.78, -2.45, 7.15], [-6.54, -5.64, 6.94], [-8.33, -8.18, 7.03], [-6.63, -0.71, 6.74], [-8.41, -3.18, 7.02], [-11.16, -0.05, 8.34], [-9.32, -2.51, 8.48], [-11.2, -5.01, 8.43], [-9.35, -7.56, 8.48], [-9.18, -0.6, 8.47], [-11.18, -3.05, 8.49], [-9.46, -5.7, 8.36], [-11.18, -8.08, 8.53], [-8.41, -5.07, 10.01], [-6.5, -7.5, 10.12], [-8.34, -10.08, 10.08], [-6.55, -2.51, 10.11], [-6.41, -5.59, 10.08], [-8.36, -8.1, 10.09], [-6.6, -0.63, 10.01], [-8.4, -2.99, 10.1], [-11.18, -0.0, 11.67], [-9.28, -2.43, 11.67], [-11.15, -5.0, 11.67], [-9.32, -7.57, 11.67], [-9.19, -0.53, 11.67], [-11.14, -3.04, 11.67], [-9.43, -5.7, 11.67], [-11.18, -8.03, 11.67], [-8.39, -5.06, 13.27], [-6.48, -7.49, 13.27], [-8.35, -10.06, 13.27], [-6.53, -2.51, 13.27], [-6.39, -5.58, 13.27], [-8.35, -8.1, 13.27], [-6.63, -0.64, 13.27], [-8.39, -2.98, 13.27], [-11.18, -0.0, 14.87], [-9.28, -2.43, 14.87], [-11.15, -5.0, 14.87], [-9.32, -7.57, 14.87], [-9.19, -0.53, 14.87], [-11.14, -3.04, 14.87], [-9.43, -5.7, 14.87], [-11.18, -8.03, 14.87], [-8.39, -5.06, 16.47], [-6.48, -7.49, 16.47], [-8.35, -10.06, 16.47], [-6.53, -2.51, 16.47], [-6.39, -5.58, 16.47], [-8.35, -8.1, 16.47], [-6.63, -0.64, 16.47], [-8.39, -2.98, 16.47], [-11.18, -0.0, 18.07], [-9.28, -2.43, 18.07], [-11.15, -5.0, 18.07], [-9.32, -7.57, 18.07], [-9.19, -0.53, 18.07], [-11.14, -3.04, 18.07], [-9.43, -5.7, 18.07], [-11.18, -8.03, 18.07], [-8.41, -5.1, 19.74], [-6.5, -7.5, 19.66], [-8.36, -10.06, 19.68], [-6.53, -2.52, 19.66], [-6.41, -5.6, 19.66], [-8.37, -8.08, 19.69], [-6.61, -0.64, 19.68], [-8.37, -3.03, 19.62], [-11.19, -0.02, 21.32], [-9.26, -2.49, 21.19], [-11.17, -5.02, 21.29], [-9.37, -7.55, 21.26], [-9.2, -0.58, 21.2], [-11.15, -3.07, 21.22], [-9.42, -5.69, 21.45], [-11.22, -8.04, 21.23], [-8.4, -5.21, 23.18], [-6.49, -7.58, 22.91], [-8.42, -10.02, 22.89], [-6.52, -2.61, 22.84], [-6.39, -5.64, 22.86], [-8.44, -8.05, 22.92], [-6.69, -0.76, 22.86], [-8.36, -3.16, 22.74], [-11.23, -0.26, 24.53], [-9.4, -2.46, 24.11], [-11.21, -4.9, 24.35], [-9.79, -7.62, 24.21], [-9.31, -0.65, 24.25], [-11.15, -3.06, 24.29], [-9.74, -5.9, 24.88], [-11.43, -8.36, 24.25], [-2.88, -5.12, 6.66], [-12.29, -7.4, 7.24], [-13.76, -9.98, 7.11], [-12.37, -2.45, 7.15], [-12.13, -5.64, 6.94], [-13.92, -8.18, 7.03], [-1.04, -0.71, 6.74], [-2.81, -3.18, 7.02], [-5.57, -0.05, 8.34], [-3.72, -2.51, 8.48], [-5.61, -5.01, 8.43], [-14.95, -7.56, 8.48], [-3.59, -0.6, 8.47], [-5.59, -3.05, 8.49], [-3.86, -5.7, 8.36], [-5.59, -8.08, 8.53], [-2.82, -5.07, 10.01], [-12.09, -7.5, 10.12], [-13.94, -10.08, 10.08], [-12.14, -2.51, 10.11], [-12.0, -5.59, 10.08], [-13.96, -8.1, 10.09], [-1.01, -0.63, 10.01], [-2.81, -2.99, 10.1], [-5.59, -0.0, 11.67], [-3.69, -2.43, 11.67], [-5.56, -5.0, 11.67], [-14.91, -7.57, 11.67], [-3.59, -0.53, 11.67], [-5.55, -3.04, 11.67], [-3.83, -5.7, 11.67], [-5.59, -8.03, 11.67], [-13.98, -5.06, 13.27], [-12.07, -7.49, 13.27], [-13.94, -10.06, 13.27], [-12.12, -2.51, 13.27], [-11.98, -5.58, 13.27], [-13.94, -8.1, 13.27], [-1.04, -0.64, 13.27], [-2.79, -2.98, 13.27], [-5.59, -0.0, 14.87], [-3.69, -2.43, 14.87], [-5.56, -5.0, 14.87], [-14.91, -7.57, 14.87], [-3.59, -0.53, 14.87], [-5.55, -3.04, 14.87], [-3.83, -5.7, 14.87], [-5.59, -8.03, 14.87], [-13.98, -5.06, 16.47], [-12.07, -7.49, 16.47], [-13.94, -10.06, 16.47], [-12.12, -2.51, 16.47], [-11.98, -5.58, 16.47], [-13.94, -8.1, 16.47], [-1.04, -0.64, 16.47], [-2.79, -2.98, 16.47], [-5.59, -0.0, 18.07], [-3.69, -2.43, 18.07], [-5.56, -5.0, 18.07], [-14.91, -7.57, 18.07], [-3.59, -0.53, 18.07], [-5.55, -3.04, 18.07], [-3.83, -5.7, 18.07], [-5.59, -8.03, 18.07], [-2.81, -5.08, 19.71], [-12.09, -7.49, 19.65], [-13.94, -10.07, 19.65], [-12.12, -2.51, 19.65], [-11.99, -5.59, 19.68], [-13.96, -8.09, 19.67], [-1.03, -0.63, 19.69], [-2.79, -3.0, 19.64], [-5.61, -0.01, 21.32], [-3.7, -2.46, 21.21], [-5.57, -5.04, 21.26], [-14.97, -7.57, 21.25], [-3.62, -0.54, 21.26], [-5.55, -3.09, 21.23], [-3.83, -5.7, 21.37], [-5.64, -8.06, 21.24], [-2.87, -5.12, 23.07], [-12.22, -7.56, 22.8], [-14.0, -10.11, 22.81], [-12.15, -2.54, 22.78], [-12.08, -5.63, 22.88], [-14.03, -8.13, 22.83], [-1.13, -0.68, 22.89], [-2.78, -3.05, 22.78], [-5.76, -0.22, 24.53], [-3.72, -2.3, 24.18], [-5.47, -4.95, 24.35], [-15.09, -7.67, 24.36], [-3.74, -0.46, 24.42], [-5.39, -3.08, 24.38], [-3.89, -5.83, 24.85], [-5.56, -8.37, 24.32], [-12.34, -9.16, 43.71], [-14.2, -8.09, 42.65], [-12.34, -6.94, 42.09], [-14.21, -8.11, 40.4], [-4.89, -6.96, 39.85], [-12.34, -9.24, 38.8], [-8.61, -0.26, 37.44], [-12.34, -9.25, 36.4], [-14.21, -8.11, 35.85], [-12.34, -9.25, 34.14], [-14.21, -8.11, 33.59], [-12.34, -6.99, 32.55], [-14.22, -8.2, 31.19], [-4.86, -7.02, 30.19], [-12.29, -9.25, 29.6], [-8.61, -0.18, 27.96], [-12.34, -9.2, 27.41], [-14.29, -8.23, 26.04], [-16.07, -9.16, 43.71], [-6.75, -8.09, 42.65], [-4.88, -6.94, 42.09], [-6.75, -8.11, 40.4], [-8.61, -6.96, 39.85], [-16.07, -9.24, 38.8], [-1.16, -0.26, 37.44], [-16.07, -9.25, 36.4], [-6.75, -8.11, 35.85], [-16.07, -9.25, 34.14], [-6.75, -8.11, 33.59], [-4.89, -6.99, 32.55], [-6.76, -8.16, 31.21], [-8.64, -7.03, 30.21], [-16.15, -9.27, 29.58], [-1.33, -0.5, 27.83], [-16.09, -9.22, 27.39], [-6.82, -8.21, 26.69], [-8.61, -9.16, 43.71], [-10.47, -8.09, 42.65], [-8.61, -6.94, 42.09], [-10.48, -8.11, 40.4], [-12.34, -6.96, 39.85], [-8.61, -9.24, 38.8], [-4.89, -0.26, 37.44], [-8.61, -9.25, 36.4], [-10.48, -8.11, 35.85], [-8.62, -9.25, 34.14], [-10.48, -8.11, 33.59], [-8.61, -6.99, 32.55], [-10.47, -8.15, 31.21], [-12.34, -7.0, 30.15], [-8.62, -9.26, 29.61], [-4.83, -0.44, 27.87], [-8.62, -9.28, 27.4], [-10.4, -8.23, 26.64], [-4.88, -2.42, 43.71], [-6.75, -1.35, 42.65], [-4.88, -0.19, 42.09], [-6.75, -1.37, 40.4], [-8.61, -0.22, 39.85], [-4.89, -2.49, 38.8], [-6.75, -3.63, 37.44], [-4.89, -2.51, 36.4], [-6.75, -1.37, 35.85], [-4.89, -2.51, 34.14], [-6.75, -1.37, 33.59], [-4.89, -0.25, 32.55], [-6.74, -1.4, 31.18], [-8.62, -0.27, 30.19], [-4.89, -2.57, 29.57], [-6.75, -3.71, 27.82], [-4.92, -2.57, 27.24], [-6.73, -1.13, 26.28], [-8.61, -2.42, 43.71], [-10.47, -1.35, 42.65], [-8.61, -0.19, 42.09], [-10.48, -1.37, 40.4], [-1.16, -0.22, 39.85], [-8.61, -2.49, 38.8], [-10.48, -3.63, 37.44], [-8.61, -2.51, 36.4], [-10.48, -1.37, 35.85], [-8.61, -2.51, 34.14], [-10.48, -1.37, 33.59], [-8.61, -0.25, 32.55], [-10.51, -1.41, 31.16], [-1.19, -0.39, 30.1], [-8.6, -2.49, 29.61], [-10.37, -3.76, 27.79], [-8.59, -2.36, 27.38], [-10.57, -1.29, 26.54], [-12.34, -2.42, 43.71], [-3.02, -1.35, 42.65], [-1.15, -0.19, 42.09], [-3.02, -1.37, 40.4], [-4.89, -0.22, 39.85], [-12.34, -2.49, 38.8], [-3.02, -3.63, 37.44], [-12.34, -2.51, 36.4], [-3.02, -1.37, 35.85], [-12.34, -2.51, 34.14], [-3.02, -1.37, 33.59], [-1.16, -0.25, 32.55], [-3.01, -1.44, 31.16], [-4.87, -0.35, 30.14], [-12.33, -2.64, 29.5], [-3.12, -3.84, 27.83], [-12.28, -2.69, 27.22], [-2.85, -2.58, 25.75], [-14.2, -5.79, 43.71], [-4.88, -4.72, 42.65], [-3.02, -3.56, 42.09], [-4.89, -4.74, 40.4], [-6.75, -3.59, 39.85], [-14.21, -5.86, 38.8], [-4.89, -7.0, 37.44], [-14.21, -5.88, 36.4], [-4.89, -4.74, 35.85], [-14.21, -5.88, 34.14], [-4.89, -4.74, 33.59], [-3.02, -3.62, 32.55], [-4.89, -4.77, 31.21], [-6.74, -3.67, 30.14], [-14.2, -5.93, 29.67], [-4.81, -7.0, 27.9], [-14.2, -5.94, 27.09], [-6.81, -5.32, 25.44], [-6.75, -5.79, 43.71], [-8.61, -4.72, 42.65], [-6.75, -3.56, 42.09], [-8.61, -4.74, 40.4], [-10.48, -3.59, 39.85], [-6.75, -5.86, 38.8], [-8.61, -7.0, 37.44], [-6.75, -5.88, 36.4], [-8.61, -4.74, 35.85], [-6.75, -5.88, 34.14], [-8.62, -4.74, 33.59], [-6.75, -3.62, 32.55], [-8.62, -4.77, 31.18], [-10.47, -3.72, 30.11], [-6.73, -5.89, 29.68], [-8.62, -6.96, 27.98], [-6.75, -6.03, 27.47], [-8.53, -3.27, 25.44], [-10.47, -5.79, 43.71], [-12.34, -4.72, 42.65], [-10.47, -3.56, 42.09], [-12.34, -4.74, 40.4], [-3.02, -3.59, 39.85], [-10.48, -5.86, 38.8], [-12.34, -7.0, 37.44], [-10.48, -5.88, 36.4], [-12.34, -4.74, 35.85], [-10.48, -5.88, 34.14], [-12.34, -4.74, 33.59], [-10.48, -3.62, 32.55], [-12.33, -4.77, 31.21], [-3.03, -3.75, 30.1], [-10.51, -5.9, 29.62], [-12.41, -7.02, 27.84], [-10.45, -5.99, 27.22], [-12.25, -4.99, 25.99]], "largest_force_eV_per_A": 0.078}, "notes_on_the_results": {"warnings": ["The joined cell has rearranged, moving an atom of F in YOF by 2.2 Å, and another search could end elsewhere.", "The crystals have begun to react or mix, and the values include that. These atoms have lost at least half of their shortest bonds to their own crystal, and are bonded to the other: 2 F of YOF (from Y to Al)."]}, "run_times": ["structure search with the learned potential PET-MAD and D3 (354 atoms): 1,297 s on 16 vCPUs (AMD EPYC).", "r²SCAN+rVV10 potentials and edges of a bulk crystal in our DFT code, 2 runs (6 to 8 atoms): 4 to 11 s each on 16 vCPUs (AMD EPYC).", "HSE06 band edges of a bulk crystal in our DFT code, 2 runs (6 to 8 atoms): 8 to 9 s each on 16 vCPUs (AMD EPYC).", "r²SCAN+rVV10 relaxation of a slab in our DFT code, 3 runs (162 to 354 atoms): 108 to 989 s each on 16 vCPUs (AMD EPYC).", "r²SCAN+rVV10 single point of a slab in our DFT code, 3 runs (162 to 354 atoms): 53 to 333 s each on 16 vCPUs (AMD EPYC, Intel Xeon)."]}